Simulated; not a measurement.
{"property": "segregation of a dopant, solute or vacancy to a planar fault", "host": "Ge", "host_structure": "diamond-cubic", "fault": "intrinsic stacking fault on (1 1 1)", "guest": "interstitial Fe, neutral", "series": ["Interstitials at the intrinsic stacking fault on (1 1 1) in diamond-cubic Ge"], "definition": "A segregation energy is that of the cell with the guest at a site, less that with it at the reference, 11.1 Å from the fault's middle. A negative one means that the fault binds the guest. The record is for this charge alone, which needn't be the stable one.", "method": "r²SCAN in VASP 6.6.1, with plane waves and PAW, in a fixed periodic cell of 192 sites, in which the faults lie 26 Å apart and the guest 13.9 Å from its images. The learned potential PET-MAD, which knows no charge, relaxed 16 starts, in the empty spheres and bonds near the fault and far from it. r²SCAN relaxed every atom from 10 starts, among them the potential's lowest forms, shaken and without symmetry. It took the PAW files Ge and Fe, and our own optimiser moved the atoms. Any Bader charges are critic2's, on VASP's grid, and any moments are within the PAW spheres. The plane waves had a cutoff of 350 eV, with Gaussian smearing of 0.01 eV, and energies are taken to zero width. The k-mesh was 2×2×1, shifted off Γ. Each final structure was run with and without spin, unless it had closed shells and a gap of over 0.4 eV, and the lower state kept. HSE06 and PBEsol repeated the main sites as single points on r²SCAN's structures, at 350 and 350 eV. The structures were scaled by 1.004 for PBEsol, which brings the pure host to that functional's own volume. HSE06 began from r²SCAN's spin, at the one k-point (¼, ¼, ¼) and with a coarser grid for the orbitals, and its energies add r²SCAN's change from those to its own mesh and grid. There is no spin–orbit coupling, and no vibration or temperature. Neighbours are listed out to 3.00 Å, or to 1.22 times the nearest one's distance if that is more. The clean fault's and the perfect crystal's values are from smaller cells, with their own meshes and cutoffs.", "known_errors": "No segregation energy has been checked against a measurement. Wider or longer cells moved ten guests' energies by 0.003 eV (3%) on average, and at most by 0.019. A search with about three times the starts, and harder shakes, changed one of 32 cases drawn at random by over 0.01 eV: an interstitial H, by 0.08. None of those guests had a lone pair. Any checks and tests that are quoted were made in another program, our DFT code, on like cells. On 33 cases in semiconductors, the two programs' segregation energies differed on average by 0.005 eV (2%) in r²SCAN and 0.004 (2%) in HSE06, and at most by 0.04 of 1.5 eV.", "segregation_energy_on_the_lowest_site_found_in_the_fault's_own_layers_eV": {"r2SCAN": -0.136, "HSE06": -0.036, "PBEsol": -0.168}, "agreement": "The methods agree on the sign. They span 0.132, or 116% of their mean size.", "sites": [{"height_ang": 0.0, "segregation_energy_eV": {"r2SCAN": -0.116}, "r2SCAN": {"neighbours_ang": "2 Ge at 2.379, 3 Ge at 2.460, 1 Ge at 2.465", "bader_charge_e": 0.2, "moment_muB": 2.09, "gap_on_a_mesh_that_misses_the_band_edges_eV": 0.42}}, {"height_ang": -0.81, "segregation_energy_eV": {"r2SCAN": 0.21}, "r2SCAN": {"neighbours_ang": "3 Ge at 2.416, 1 Ge at 2.681, 2 Ge at 2.691", "bader_charge_e": 0.3, "moment_muB": 2.37, "gap_on_a_mesh_that_misses_the_band_edges_eV": 0.22}}, {"height_ang": -1.64, "segregation_energy_eV": {"r2SCAN": -0.136, "HSE06": -0.036, "PBEsol": -0.168}, "r2SCAN": {"neighbours_ang": "1 Ge at 2.285, 1 Ge at 2.293, 2 Ge at 2.484, 1 Ge at 2.498, 1 Ge at 2.505", "bader_charge_e": 0.2, "moment_muB": 1.97, "gap_on_a_mesh_that_misses_the_band_edges_eV": 0.68}}, {"height_ang": 1.64, "segregation_energy_eV": {"r2SCAN": 0.168}, "r2SCAN": {"neighbours_ang": "2 Ge at 2.498, 2 Ge at 2.502, 1 Ge at 2.748, 1 Ge at 2.764", "bader_charge_e": 0.4, "moment_muB": 2.9, "gap_on_a_mesh_that_misses_the_band_edges_eV": 0.18}}, {"height_ang": -3.31, "segregation_energy_eV": {"r2SCAN": 0.037}, "r2SCAN": {"neighbours_ang": "1 Ge at 2.367, 1 Ge at 2.387, 2 Ge at 2.460, 2 Ge at 2.468", "bader_charge_e": 0.2, "moment_muB": 2.08, "gap_on_a_mesh_that_misses_the_band_edges_eV": 0.38}}, {"height_ang": -11.08, "role": "the reference", "stands_at_eV": 0.0, "r2SCAN": {"neighbours_ang": "3 Ge at 2.483, 1 Ge at 2.490, 2 Ge at 2.867, 4 Ge at 2.871", "bader_charge_e": 0.3, "moment_muB": 2.24, "gap_on_a_mesh_that_misses_the_band_edges_eV": 0.47}}, {"height_ang": -11.49, "segregation_energy_eV": {"r2SCAN": 0.17}, "r2SCAN": {"neighbours_ang": "1 Ge at 2.373, 1 Ge at 2.379, 3 Ge at 2.463, 1 Ge at 2.466", "bader_charge_e": 0.2, "moment_muB": 2.05, "gap_on_a_mesh_that_misses_the_band_edges_eV": 0.39}}, {"height_ang": -11.91, "segregation_energy_eV": {"r2SCAN": 0.008}, "r2SCAN": {"neighbours_ang": "3 Ge at 2.484, 1 Ge at 2.487, 3 Ge at 2.867, 3 Ge at 2.871", "bader_charge_e": 0.3, "moment_muB": 2.23, "gap_on_a_mesh_that_misses_the_band_edges_eV": 0.48}}, {"height_ang": 13.14, "segregation_energy_eV": {"r2SCAN": 0.167}, "r2SCAN": {"neighbours_ang": "2 Ge at 2.375, 4 Ge at 2.463", "bader_charge_e": 0.2, "moment_muB": 2.05, "gap_on_a_mesh_that_misses_the_band_edges_eV": 0.35}}], "relaxation_volume_at_the_reference_from_the_cell's_pressure_r2SCAN_ang3": 5.2, "clean_fault_r2SCAN": {"energy_mJ_per_m2": 77.3, "expansion_along_the_normal_ang": 0.038, "volume_for_each_site_ang3": 22.94}, "perfect_crystal_r2SCAN": {"space_group": "Fd-3m (227)", "unstrained_cell_to_which_the_indices_refer": {"a_ang": 5.68, "b_ang": 5.68, "c_ang": 5.68, "alpha": 90.0, "beta": 90.0, "gamma": 90.0}, "bulk_modulus_at_fixed_shape_and_sites_GPa": 73, "unstrained_gap_on_its_own_denser_mesh_eV": 0.37}, "structures_r2SCAN": {"about": "The atoms are those nearest the guest, in Å from it, with z along the fault's normal.", "cell_ang": [[12.049, -6.957, 0.0], [0.0, 13.913, 0.0], [0.0, 0.0, 26.272]], "at_a_height_of_-1.64_ang": ["Fe 0.000 0.000 0.000", "Ge 0.639 -0.372 2.162", "Ge 0.623 -0.368 -2.176", "Ge 0.541 2.093 1.223", "Ge -1.542 -1.518 1.221", "Ge 0.538 2.091 -1.258", "Ge -1.544 -1.517 -1.260", "Ge 2.608 -1.509 1.234", "Ge 2.599 -1.506 -1.262", "Ge -1.479 3.182 2.061", "Ge -3.498 -0.316 2.060", "Ge -1.481 3.182 -2.088", "Ge -3.501 -0.316 -2.089", "Ge -3.466 1.998 1.223", "Ge -3.468 1.998 -1.255"], "at_the_reference": ["Fe 0.000 0.000 0.000", "Ge -2.027 -1.171 0.825", "Ge -0.002 2.342 0.825", "Ge 2.028 -1.173 0.825", "Ge 0.000 0.000 -2.490", "Ge 2.027 1.170 1.653", "Ge -2.030 1.172 1.654", "Ge 0.001 -2.345 1.654", "Ge 0.000 2.342 -1.661", "Ge -2.028 -1.172 -1.661", "Ge 2.029 -1.171 -1.660"]}, "run_times": ["r²SCAN relaxation of the perfect crystal, in VASP (2 atoms): 169 s on 16 vCPUs (AMD EPYC).", "r²SCAN relaxation of a fault, with single points of it and of the perfect crystal, in VASP (16 atoms): 243 s on 32 vCPUs (AMD EPYC).", "a search of a guest's sites and forms on the learned potential PET-MAD (192 atoms): 167 s on 16 vCPUs (AMD EPYC).", "r²SCAN runs of the wide cell without a guest, in VASP, 2 runs (192 atoms): 563 to 1,916 s each on 32 vCPUs (AMD EPYC, Intel Xeon).", "r²SCAN relaxation and single point of a guest at one site, in VASP, 10 runs (193 atoms): 6,472 to 14,747 s each on 32 vCPUs (AMD EPYC, Intel Xeon).", "HSE06 single points on r²SCAN's structures, in VASP, 2 runs (193 atoms): 5,718 to 6,107 s each on 32 vCPUs (AMD EPYC).", "PBEsol search for the perfect crystal's volume, in VASP (2 atoms): 15 s on 16 vCPUs (AMD EPYC).", "PBEsol single points on r²SCAN's structures, in VASP, 2 runs (193 atoms): 1,450 to 1,567 s each on 32 vCPUs (AMD EPYC)."]}